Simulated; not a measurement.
{"material": "F-43m NiMnSb(111) on P6₃/mmc WS₂(0001)", "family": "metals on semiconductors and insulators", "design": {"substrate": "WS2", "film": "NiMnSb", "fit": 1}, "method": "One abrupt interface between two stoichiometric slabs in vacuum, at 0 K, with the film strained to the substrate. Indices are on the axes of each space group's standard setting. Each crystal was relaxed beforehand in r²SCAN+rVV10 in VASP. The learned potential PET-MAD ranked its faces and endings, and with D3 chose the arrangement, and but for magnetic metals and some other magnets set the film's thinning and inner displacements and each slab's far face, which DFT holds as they are. r²SCAN+rVV10 in our DFT code (PAW, 480 eV, dipole correction) relaxed up to 6 Å on each side of the interface, and the same atoms of each slab alone, for up to three pairs of endings. The values are those of the pair with the highest work of separation less the cost of its two cuts, which is the potential's less what the bare slabs gain in DFT. Band edges are those of the unstrained bulk crystals in HSE06, plus any spin–orbit shift from r²SCAN in VASP, lined up by the atoms' potentials in each slab's middle, and followed to the interface along any field there.", "check_against_measurements": {"summary": "The barriers were compared with published measurements on 249 pairs, whatever face was measured and with a pair's two barriers related by its measured gap, and were 0.45 eV off for electrons and 0.53 for holes (root mean square), with the largest misses on wide gaps. Their differences between two substrates under one metal beat predicting none, though for electrons only narrowly without the gaps of over 5 eV, but those between two metals on one substrate didn't: they were 0.44 eV off against 0.38, though 70% of those measured at 0.2 eV or more had the right sign. The works were compared with those of 62 pairs, mostly from liquid drops on ceramics or glass and then raised by 28% (the median by which the solid metals' calculated surface energies exceed their liquids' measured surface tensions), and were 0.76 J/m² too high on average, most of all on nitrides, SiC and diamond, and their differences were worse than predicting none (1.04 against 0.54 J/m²). The dipole is unchecked. Where two metals' barriers were calculated to differ by 0.65 eV or more, the measured difference was typically a third of that, so a ranking of metals is the calculation's, and may not hold in real contacts. The 25 electron barriers that were calculated at 0.6 eV or less, with 1.5 eV or more for holes, were 0.5 eV too low on average. About a fifth of the library was added after this comparison: most of its magnets, ordered alloys and semimetals, every crystal of over 24 atoms, and those with Pr, Nd or a noble gas. Eleven electron barriers with those metals, seven of them Cr's, were then 0.77 eV off, or 0.43 without Cr on BN, which was 2.2 eV too low. Three more were stopped unfinished.", "properties": {"electron barrier": {"bar": "missed, with an error in a change of substrate of 0.63 eV, against a bar of 0.40 and 1.31 for predicting no change", "least_change_taken_as_resolved": "0.65 eV"}, "hole barrier": {"bar": "missed, with an error in a change of substrate of 0.80 eV, against a bar of 0.40 and 1.71 for predicting no change", "least_change_taken_as_resolved": "0.8 eV"}}, "failed": {"a barrier's change between two metals on one substrate": "an error of 0.44 eV, against a bar of 0.40 and 0.38 for predicting no change", "work of separation": "an error in a change of 1.04 J/m², against a bar of 0.45 and 0.54 for predicting no change"}}, "known_limit": "Against measurements of liquid metals on crystals with a gap, this method's works of separation did worse than predicting no change. They are those of ideal, clean faces, and can be many times the measured ones, above all on diamond, SiC and nitrides.", "warnings": ["r²SCAN often makes a magnetic metal's moments too large, as it may NiMnSb's.", "Nothing tests how far the two crystals would react in time, or whether this interface could be grown. Other faces, endings or oxygen contents can give very different values."], "substrate": {"formula": "WS2", "space_group": "P6_3/mmc", "lattice_lengths_A": [3.167, 3.167, 12.419], "face": "(0001)", "cells_in_the_ending": 1, "outer_planes_before_relaxing": "S, W at 1.6 Å", "on_the_relaxed_bare_face": "each element's outermost atom lies at a depth of 0.0 Å for S and 1.6 Å for W", "hse06_gap_eV": 1.5, "r2scan_rvv10_gap_without_spin_orbit_coupling_eV": 1.11, "spin_orbit_coupling_included": true, "bare_ionisation_energy_eV": 5.46, "bare_electron_affinity_eV": 3.95}, "film": {"formula": "NiMnSb", "space_group": "F-43m", "lattice_lengths_A": [5.867, 5.867, 5.867], "face": "(111)", "cells_in_the_ending": 1, "outer_planes_before_relaxing": "Mn, Ni at 0.8 Å, Sb at 1.7 Å", "on_the_relaxed_bare_face": "each element's outermost atom lies at a depth of 0.0 Å for Mn, 0.8 Å for Ni and 1.5 Å for Sb", "note": "The lattice lengths are the unstrained crystal's, and the bare levels the strained film's.", "bare_work_function_eV": 3.55}, "fit": "4 cells of NiMnSb(111) on 7 of WS₂(0001), with [10-1] along [5-4-10], in 60.8 Å² and 132 atoms; the film is strained by +1.0% and +1.0% in the plane and −1.1% along its normal", "values": {"electron_barrier_eV": 0.53, "hole_barrier_eV": 0.97, "work_of_separation_J_per_m2": 0.91, "shortest_distance_across_A": 2.41, "interface_dipole_eV": -0.93}, "standard_errors": {}, "definitions": {"electron_barrier_eV": "The substrate's conduction edge less the Fermi level.", "hole_barrier_eV": "The Fermi level less the substrate's valence edge.", "work_of_separation_J_per_m2": "The energy to part the interface into two relaxed slabs, with the film still strained.", "shortest_distance_across_A": "The shortest distance between an atom of the substrate and one of the film.", "interface_dipole_eV": "How far joining raises the film's levels against the substrate's, from where a common vacuum level puts them."}, "search": ["the learned potential PET-MAD, with D3's dispersion, relaxed 32 placings, and has a work of separation of 1.72 J/m² for this one", "WS₂ ends, before relaxing and in one cell of its face, in S, W at 1.6 Å", "NiMnSb ends, before relaxing and in one cell of its face, in Mn, Ni at 0.8 Å, Sb at 1.7 Å", "the potential has no spin, and was given Ti in place of Mn", "in the search, magnetic NiMnSb kept its bulk's structure throughout"], "other_endings": [], "bonding": "shortest distance across 2.41 Å (Mn–S, the film's atom first); contacts within 1.17 times their covalent radii and 0.7 Å of both atoms' shortest: Mn–S 9.9 per nm² at 2.41–2.84 Å, Ni–S 1.6 per nm² at 2.54 Å", "magnetism": ["bulk NiMnSb is ferromagnetic, with 3.9 µB on Mn and 4.0 µB for each formula unit, which came lowest from 9 collinear starts in VASP's r²SCAN before it was relaxed, by 77 meV for each magnetic atom; longer and non-collinear orders weren't tried, and the real crystal's may differ", "in our DFT code's spheres, which differ from VASP's, its magnetic atoms nearest the interface have 3.8 to 4.0 µB on Mn, against 4.1 µB on Mn at the bare face; inside the slab they have 3.9 µB on Mn", "with spins started as in the bulk, the joined cell has 66.6 µB, and its parts 68.8"], "moments_of_the_structures_atoms_bohr_magnetons": [-0.0, -0.0, -0.0, -0.0, -0.0, -0.0, -0.0, -0.0, 0.0, -0.0, 0.01, 0.01, -0.0, -0.0, -0.0, -0.0, -0.0, -0.0, -0.0, -0.0, -0.0, -0.0, -0.02, 0.01, -0.0, -0.0, -0.0, -0.0, -0.0, -0.0, -0.0, -0.0, 0.0, 0.0, 0.01, 0.01, -0.0, -0.0, -0.0, -0.0, -0.0, -0.0, -0.0, -0.0, 0.0, 0.0, 0.02, 0.03, -0.0, -0.0, -0.0, -0.0, -0.0, -0.0, -0.0, -0.0, 0.0, 0.0, 0.01, 0.01, -0.0, -0.0, -0.0, -0.0, -0.0, -0.0, -0.0, -0.0, -0.0, -0.0, -0.02, 0.01, -0.0, -0.0, -0.0, -0.0, -0.0, -0.0, -0.0, -0.0, -0.0, 0.0, -0.02, 0.01, -0.09, 0.16, 3.81, -0.05, 0.24, 3.91, -0.05, 0.22, 3.88, -0.03, 0.36, 4.0, -0.09, 0.16, 3.81, -0.05, 0.24, 3.91, -0.05, 0.22, 3.96, -0.03, 0.36, 3.82, -0.09, 0.16, 3.81, -0.05, 0.24, 3.91, -0.05, 0.21, 3.88, -0.03, 0.37, 3.83, -0.09, 0.16, 3.81, -0.05, 0.24, 3.88, -0.05, 0.2, 3.88, -0.03, 0.37, 3.81], "structure": {"cell_A": [[-1.584, 8.229, 0.0], [-6.335, -5.486, 0.0], [0.0, 0.0, 50.4]], "symbols": "S W S S W S S W S S W S S W S S W S S W S S W S S W S S W S S W S S W S S W S S W S S W S S W S S W S S W S S W S S W S S W S S W S S W S S W S S W S S W S S W S S W S Sb Ni Mn Sb Ni Mn Sb Ni Mn Sb Ni Mn Sb Ni Mn Sb Ni Mn Sb Ni Mn Sb Ni Mn Sb Ni Mn Sb Ni Mn Sb Ni Mn Sb Ni Mn Sb Ni Mn Sb Ni Mn Sb Ni Mn Sb Ni Mn", "substrate_atoms": 84, "positions_from_the_learned_potential_A": [[-3.17, -1.83, 7.41], [-4.75, -0.92, 8.98], [-3.17, -1.83, 10.54], [-4.75, -0.91, 13.59], [-3.17, -1.83, 15.15], [-4.75, -0.91, 16.71], [-3.17, -1.83, 19.8], [-4.75, -0.91, 21.36], [-3.17, -1.83, 22.92], [-4.75, -0.91, 25.98], [-3.19, -1.83, 27.57], [-4.8, -0.88, 29.14], [-4.75, 0.91, 7.41], [-6.34, 1.83, 8.98], [-4.75, 0.91, 10.54], [-6.33, 1.83, 13.59], [-4.75, 0.91, 15.15], [-6.33, 1.83, 16.71], [-4.75, 0.91, 19.8], [-6.33, 1.83, 21.36], [-4.75, 0.91, 22.92], [-6.33, 1.84, 25.98], [-4.75, 0.92, 27.54], [-6.33, 1.78, 29.14], [-1.58, 0.91, 7.41], [-3.17, 1.83, 8.98], [-1.58, 0.91, 10.54], [-3.17, 1.83, 13.59], [-1.58, 0.91, 15.15], [-3.17, 1.83, 16.71], [-1.58, 0.91, 19.8], [-3.17, 1.83, 21.36], [-1.58, 0.91, 22.92], [-3.17, 1.86, 25.98], [-1.59, 0.92, 27.52], [-3.16, 1.83, 29.09], [-3.17, 3.66, 7.41], [-4.75, 4.57, 8.98], [-3.17, 3.66, 10.54], [-4.75, 4.57, 13.59], [-3.17, 3.66, 15.15], [-4.75, 4.57, 16.71], [-3.17, 3.66, 19.8], [-4.75, 4.57, 21.36], [-3.17, 3.66, 22.92], [-4.75, 4.58, 26.0], [-3.17, 3.69, 27.56], [-4.76, 4.58, 29.2], [-6.33, 3.66, 7.41], [-6.34, -3.66, 8.98], [-6.33, 3.66, 10.54], [-6.33, -3.66, 13.59], [-6.33, 3.66, 15.15], [-6.33, -3.66, 16.71], [-6.33, 3.66, 19.8], [-6.33, -3.66, 21.36], [-6.33, 3.66, 22.92], [-6.31, -3.66, 25.98], [-6.32, 3.65, 27.56], [-6.35, -3.65, 29.09], [-6.33, -1.83, 7.41], [-1.58, 4.57, 8.98], [-6.33, -1.83, 10.54], [-1.58, 4.57, 13.59], [-6.33, -1.83, 15.15], [-1.58, 4.57, 16.71], [-6.33, -1.83, 19.8], [-1.58, 4.57, 21.36], [-6.33, -1.83, 22.92], [-1.59, 4.58, 25.98], [-6.34, -1.82, 27.54], [-1.54, 4.61, 29.14], [-1.58, 6.4, 7.41], [-1.58, -0.92, 8.98], [-1.58, 6.4, 10.54], [-1.58, -0.91, 13.59], [-1.58, 6.4, 15.15], [-1.58, -0.91, 16.71], [-1.58, 6.4, 19.8], [-1.58, -0.91, 21.36], [-1.58, 6.4, 22.92], [-1.61, -0.92, 25.98], [-1.58, 6.41, 27.53], [-1.58, -0.89, 29.08], [-5.54, 2.32, 42.99], [-3.96, 0.49, 42.15], [-5.54, -4.09, 41.31], [-3.96, 0.49, 39.64], [-5.54, -4.09, 38.8], [-5.54, 2.32, 37.96], [-6.33, 0.03, 36.29], [-5.54, 2.32, 35.45], [-3.96, 0.49, 34.61], [-5.54, 2.32, 32.94], [-3.96, 0.49, 32.1], [-6.33, 0.03, 31.26], [-4.75, -1.8, 42.99], [-4.75, 4.6, 42.15], [-6.33, 0.03, 41.31], [-4.75, 4.6, 39.64], [-6.33, 0.03, 38.8], [-4.75, -1.8, 37.96], [-5.54, -4.09, 36.29], [-4.75, -1.8, 35.45], [-4.75, 4.6, 34.61], [-4.75, -1.8, 32.94], [-4.75, 4.6, 32.1], [-5.54, -4.09, 31.26], [-2.37, 5.06, 42.99], [-0.79, 3.23, 42.15], [-2.37, -1.34, 41.31], [-0.79, 3.23, 39.64], [-2.37, -1.34, 38.8], [-2.37, 5.06, 37.96], [-3.16, 2.77, 36.29], [-2.37, 5.06, 35.45], [-0.79, 3.23, 34.61], [-2.37, 5.06, 32.94], [-0.79, 3.23, 32.1], [-3.16, 2.77, 31.26], [-1.58, 0.94, 42.99], [-1.58, 7.34, 42.15], [-3.16, 2.77, 41.31], [-1.58, 7.34, 39.64], [-3.16, 2.77, 38.8], [-1.58, 0.94, 37.96], [-2.37, -1.34, 36.29], [-1.58, 0.94, 35.45], [-1.58, 7.34, 34.61], [-1.58, 0.94, 32.94], [-1.58, 7.34, 32.1], [-2.37, -1.34, 31.26]], "relaxed_positions_A": [[-3.17, -1.83, 7.41], [-4.75, -0.92, 8.98], [-3.17, -1.83, 10.54], [-4.75, -0.91, 13.59], [-3.17, -1.83, 15.15], [-4.75, -0.91, 16.71], [-3.17, -1.83, 19.8], [-4.75, -0.91, 21.36], [-3.17, -1.83, 22.92], [-4.74, -0.91, 26.0], [-3.19, -1.84, 27.58], [-4.77, -0.88, 29.16], [-4.75, 0.91, 7.41], [-6.34, 1.83, 8.98], [-4.75, 0.91, 10.54], [-6.33, 1.83, 13.59], [-4.75, 0.91, 15.15], [-6.33, 1.83, 16.71], [-4.75, 0.91, 19.8], [-6.33, 1.83, 21.36], [-4.75, 0.91, 22.92], [-6.34, 1.84, 25.99], [-4.77, 0.92, 27.56], [-6.35, 1.81, 29.16], [-1.58, 0.91, 7.41], [-3.17, 1.83, 8.98], [-1.58, 0.91, 10.54], [-3.17, 1.83, 13.59], [-1.58, 0.91, 15.15], [-3.17, 1.83, 16.71], [-1.58, 0.91, 19.8], [-3.17, 1.83, 21.36], [-1.58, 0.91, 22.92], [-3.17, 1.85, 26.02], [-1.58, 0.92, 27.58], [-3.18, 1.83, 29.14], [-3.17, 3.66, 7.41], [-4.75, 4.57, 8.98], [-3.17, 3.66, 10.54], [-4.75, 4.57, 13.59], [-3.17, 3.66, 15.15], [-4.75, 4.57, 16.71], [-3.17, 3.66, 19.8], [-4.75, 4.57, 21.36], [-3.17, 3.66, 22.92], [-4.75, 4.58, 26.02], [-3.18, 3.69, 27.59], [-4.75, 4.58, 29.26], [-6.33, 3.66, 7.41], [-6.34, -3.66, 8.98], [-6.33, 3.66, 10.54], [-6.33, -3.66, 13.59], [-6.33, 3.66, 15.15], [-6.33, -3.66, 16.71], [-6.33, 3.66, 19.8], [-6.33, -3.66, 21.36], [-6.33, 3.66, 22.92], [-6.32, -3.66, 26.02], [-6.31, 3.66, 27.59], [-6.34, -3.64, 29.14], [-6.33, -1.83, 7.41], [-1.58, 4.57, 8.98], [-6.33, -1.83, 10.54], [-1.58, 4.57, 13.59], [-6.33, -1.83, 15.15], [-1.58, 4.57, 16.71], [-6.33, -1.83, 19.8], [-1.58, 4.57, 21.36], [-6.33, -1.83, 22.92], [-1.59, 4.57, 25.99], [-6.33, -1.81, 27.56], [-1.55, 4.58, 29.16], [-1.58, 6.4, 7.41], [-1.58, -0.92, 8.98], [-1.58, 6.4, 10.54], [-1.58, -0.91, 13.59], [-1.58, 6.4, 15.15], [-1.58, -0.91, 16.71], [-1.58, 6.4, 19.8], [-1.58, -0.91, 21.36], [-1.58, 6.4, 22.92], [-1.6, -0.92, 26.02], [-1.58, 6.4, 27.56], [-1.58, -0.92, 29.14], [-5.54, 2.32, 42.95], [-3.96, 0.49, 42.12], [-5.54, -4.08, 41.28], [-3.96, 0.49, 39.6], [-5.54, -4.08, 38.77], [-5.54, 2.32, 37.93], [-6.33, 0.03, 36.25], [-5.54, 2.33, 35.39], [-3.96, 0.49, 34.62], [-5.54, 2.34, 32.83], [-3.95, 0.48, 32.14], [-6.34, 0.03, 31.34], [-4.75, -1.79, 42.95], [-4.75, 4.61, 42.12], [-6.33, 0.03, 41.28], [-4.75, 4.61, 39.6], [-6.33, 0.03, 38.77], [-4.75, -1.79, 37.93], [-5.54, -4.08, 36.25], [-4.74, -1.8, 35.39], [-4.75, 4.6, 34.52], [-4.73, -1.82, 32.83], [-4.75, 4.6, 31.8], [-5.61, -4.09, 31.4], [-2.37, 5.06, 42.95], [-0.79, 3.23, 42.12], [-2.37, -1.34, 41.28], [-0.79, 3.23, 39.6], [-2.37, -1.34, 38.77], [-2.37, 5.06, 37.93], [-3.16, 2.78, 36.25], [-2.39, 5.06, 35.39], [-0.79, 3.24, 34.62], [-2.4, 5.05, 32.83], [-0.8, 3.23, 32.14], [-3.13, 2.72, 31.39], [-1.58, 0.95, 42.95], [-1.58, 7.35, 42.12], [-3.16, 2.78, 41.28], [-1.58, 7.35, 39.6], [-3.16, 2.78, 38.77], [-1.58, 0.95, 37.93], [-2.37, -1.34, 36.25], [-1.58, 0.95, 35.43], [-1.57, 7.34, 34.62], [-1.58, 0.94, 32.91], [-1.58, 7.35, 32.14], [-2.33, -1.29, 31.4]], "largest_force_eV_per_A": 0.043}, "run_times": ["structure search with the learned potential PET-MAD and D3 (132 atoms): 257 s on 16 vCPUs (AMD EPYC).", "r²SCAN+rVV10 potentials and edges of a bulk crystal in our DFT code (6 atoms): 7 s on 16 vCPUs (AMD EPYC).", "HSE06 band edges of a bulk crystal in our DFT code (6 atoms): 10 s on 16 vCPUs (AMD EPYC).", "r²SCAN+rVV10 relaxation of a slab in our DFT code, 3 runs (48 to 132 atoms): 97 to 644 s each on 16 vCPUs (AMD EPYC, Intel Xeon).", "r²SCAN+rVV10 single point of a slab in our DFT code (132 atoms): 329 s on 60 vCPUs (AMD EPYC).", "r²SCAN+rVV10 single point of a slab in our DFT code, 2 runs (48 to 84 atoms): 48 to 75 s each on 16 vCPUs (AMD EPYC)."]}